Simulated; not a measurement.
{"property": "local vibrational modes of a defect", "host": "Hf₀.₅Zr₀.₅O₂ in hafnia's polar orthorhombic form, with Hf and Zr in alternate (001) planes", "formula": "HfZrO4", "defect": "C on a site of O paired with a vacancy of O", "symbol": "C_O–v_O", "charge": "+2", "space_group_of_the_host": "Pc", "series": ["Local modes of C on a site of O paired with another defect, in Hf₀.₅Zr₀.₅O₂ in hafnia's polar orthorhombic form, with Hf and Zr in alternate (001) planes", "Local modes of C_O–v_O in Hf₀.₅Zr₀.₅O₂ in hafnia's polar orthorhombic form, with Hf and Zr in alternate (001) planes, by charge", "Local modes of C_O–v_O(+2) across hosts"], "method": "Every value is calculated by DFT, and not measured, in the plane-wave PAW program VASP 6.6.1, and is in the meta-GGA r²SCAN unless it's under another method's name. The cell has 96 sites, on the lattice of r²SCAN in our DFT code, with one mean-value k-point, a cutoff of 500 eV and the PAW files C_GW_new, Hf_sv_GW, O_GW_new and Zr_sv_GW. Its charge has a uniform background, and its forces no correction for that. Each run began with a rough one in PBEsol, from neutral atoms, whose mismatch in charge can set off a BRMIX warning there. The form and spin that it starts from were the lowest at this charge in HSE06, in a search of many sites, shapes and spins in our DFT code, on an earlier build, in which this charge is stable for some Fermi levels. That leaves out states whose carrier spreads into the host's bands. Such a search misses a lower form in about 4% of cases. r²SCAN relaxed that start, and moved the light atom (C#1) by ±0.02 Å along three axes. The other force constants began as the perfect supercell's in r²SCAN, with guessed springs for new bonds. Those that a local mode needs were then calculated, by further moves along it, until at least 95% of it lay along calculated moves. That analysis is by our own code. To compare methods, the screened hybrid HSE06 and the GGAs PBEsol and RPBE were each set to relax the defect in that cell, and to move it there along the highest of those modes, up to three (only the highest of a degenerate set), allowing for a small change in their shape. All keep that one lattice. Each method's own would change its values. There is no dispersion term, spin–orbit coupling, temperature or zero-point expansion of the lattice.", "lab_check": "For modes of heavier atoms, r²SCAN passed a check against 45 measured lines in semiconductors, with none in an oxide. It found no mode for one. Its harmonic values of the rest were 2.0% off on average and 9% at worst, and its changes between defects in one host were 8% off, with the right sign in 269 of the 270 that were over 3%. HSE06 was about 2% off, and PBEsol and RPBE 3 to 4% too low. Over both H and heavier atoms, 45 isotope shifts were 4.6% off. Most of the measured lines were read in abstracts, reviews and tables, and no mode in a gap of the host's bands was among them.", "known_error": "In 95 defects in oxides, nitrides and other crystals with wide gaps, a cell of about twice this size changed local modes by 0.5% on average and 2.6% at most, but for one that relaxed otherwise. A 2×2×2 k-mesh changed those of about 120 defects by 0.2% on average and 3% at most. Harder PAW files at 950 eV changed 115 defects' modes by 0.5% on average and 7% at most. Moving every atom changed three defects' by at most 0.2%. A mode near a band's edge can count as local in one cell and not in another, and one can be missed if it's weakly localised, above all in a gap, or if it lies mostly on a displaced neighbour. Under 1,000 cm⁻¹ HSE06's values, which come from its forces, are now and then rough. ", "definitions": "A local mode here lies outside the perfect crystal's phonon bands (over 1% above their top, or in a gap and 2.5% clear of them), and has at least 30% of its kinetic energy on the light atoms and their neighbours. The defect's other atoms may have modes of their own, which are given apart, and only where they were calculated and lie over 2% above the bands. The point group is that of the atoms within about 3 Å of the defect, to 0.05 Å. Modes that it makes degenerate are given as one, at their mean, since the cell's shape and its k-points can split them, and can lower the point group too. Wavenumbers are harmonic unless they're called anharmonic, and are for each element's commonest isotope. Whether a mode shows in infrared absorption or Raman scattering isn't calculated. A light atom's force constants and own wavenumbers are with every other atom held, along its three principal axes, and aren't lines of a spectrum. Its quartiles are those of the wavenumbers among which its kinetic energy along that axis is shared once all atoms move. Inside the host's bands these are rough, since they rest mostly on the perfect crystal's force constants, and are no sharp lines. A small v is a vacancy.", "structure_in_r²SCAN": {"shape": "One C lies between the sites, with 1 O at 1.57 Å, 1 Zr at 2.17 Å and 2 Hf at 2.17 to 2.32 Å. A 3-fold site of O is empty, 1.49 Å from the C. A 3-fold site of O is empty, 1.78 Å from the C. The two empty sites are 2.97 Å apart.", "point_group": "C1", "atoms_Å": {"C#1": "0.000 0.000 0.000", "O#2": "-1.249 0.024 0.946", "Zr#3": "0.393 -1.223 1.744", "Hf#4": "0.761 1.866 -0.813", "Hf#5": "-1.902 -1.103 -0.735"}, "largest_force_left_eV/Å": 0.002}, "electrons_in_r²SCAN": {"net_spin_μB": 0, "least_gap_within_one_spin_at_the_k_point_eV": 2.75, "energies_of_other_net_spins_above_it_unrelaxed_eV": {"2 μB": 2.62}}, "top_of_the_host's_phonon_bands_in_r²SCAN": "784 cm⁻¹, from the force constants of a perfect cell of 144 sites. Those lack the long-range field of the longest longitudinal optical waves, which may lie higher, or in a gap. Without that field a gap among the optical bands can also close, and a mode in it then isn't listed.", "local_modes": [{"r²SCAN_wavenumber_cm⁻¹": 831, "degeneracy": 1, "lies": "6% above the host's phonon bands, but so near them that the longest longitudinal optical waves, which the cell lacks, may reach it", "motion": "C#1 moves to and fro between Zr#3 and Hf#4, lengthening one distance as it shortens the other: an asymmetric stretch.", "shares_of_its_kinetic_energy": {"C#1": 0.8, "O#2": 0.05}, "moves_for_a_longest_of_1": {"C#1": "-0.36 -0.76 0.54", "O#2": "0.17 -0.04 -0.13"}, "changes_of_bonds_with_those_moves": {"C#1–O#2": -0.82, "C#1–Zr#3": -0.84, "C#1–Hf#4": 1.01, "C#1–Hf#5": -0.5}, "isotopes_in_r²SCAN": [{"change": "¹³C in place of ¹²C at C#1", "wavenumber_cm⁻¹": 805, "shift_cm⁻¹": -25.2}, {"change": "¹⁸O in place of ¹⁶O at O#2", "wavenumber_cm⁻¹": 829, "shift_cm⁻¹": -2.1}], "by_method_cm⁻¹": {"r²SCAN": 831, "HSE06": 849, "PBEsol": 826, "RPBE": 826}, "methods'_range_as_%_of_their_mean": 2.8}], "light_atoms_in_r²SCAN": [{"atom": "C#1", "neighbours_Å": {"O#2": 1.567, "Zr#3": 2.166, "Hf#4": 2.173, "Hf#5": 2.319}, "principal_axes": [{"axis": "-0.33 -0.78 0.53", "force_constant_eV/Å²": 27.2, "own_wavenumber_cm⁻¹": 786, "quartiles_cm⁻¹": [830, 830, 830]}, {"axis": "-0.92 0.14 -0.36", "force_constant_eV/Å²": 11.2, "own_wavenumber_cm⁻¹": 505, "quartiles_cm⁻¹": [450, 500, 540]}, {"axis": "-0.21 0.61 0.77", "force_constant_eV/Å²": 7.44, "own_wavenumber_cm⁻¹": 411, "quartiles_cm⁻¹": [290, 380, 480]}]}], "bonds_by_method_Å": {"C#1–O#2": {"r²SCAN": 1.567, "HSE06": 1.541, "PBEsol": 1.537, "RPBE": 1.573}}, "host_crystal": {"primitive_cell_Å": ["0.0000 5.0511 0.0000", "-0.0077 0.0000 5.0781", "5.2654 0.0000 -0.0080"], "supercell_matrices": {"96 sites": [[0, 0, 2], [1, 2, 0], [-2, 0, 1]]}}, "run_times": ["r²SCAN relaxation, force constants and local modes, in VASP, in the small cell (95 atoms): 2,098 s on 16 vCPUs (AMD EPYC).", "HSE06 relaxation and displacements, in VASP, in the small cell (95 atoms): 7,140 s on 32 vCPUs (AMD EPYC).", "PBEsol relaxation and displacements, in VASP, in the small cell (95 atoms): 1,032 s on 16 vCPUs (AMD EPYC).", "RPBE relaxation and displacements, in VASP, in the small cell (95 atoms): 1,060 s on 16 vCPUs (AMD EPYC).", "r²SCAN single point at another spin, in VASP, in the small cell (95 atoms): 331 s on 16 vCPUs (AMD EPYC)."]}